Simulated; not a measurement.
{"material": "Fm-3m Ag(111) on Pca2₁ ZrO₂(210)", "family": "metals on semiconductors and insulators", "design": {"substrate": "ZrO2 Pca2_1", "film": "Ag", "fit": 1}, "method": "One abrupt interface between two stoichiometric slabs in vacuum, at 0 K, with the film strained to the substrate. Indices are on the axes of each space group's standard setting. Each crystal was relaxed beforehand in r²SCAN+rVV10 in VASP. The learned potential PET-MAD ranked its faces and endings, and with D3 chose the arrangement, and but for magnetic metals and some other magnets set the film's thinning and inner displacements and each slab's far face, which DFT holds as they are. r²SCAN+rVV10 in our DFT code (PAW, 480 eV, dipole correction) relaxed up to 6 Å on each side of the interface, and the same atoms of each slab alone, for up to three pairs of endings. The values are those of the pair with the highest work of separation less the cost of its two cuts, which is the potential's less what the bare slabs gain in DFT. Band edges are those of the unstrained bulk crystals in HSE06, plus any spin–orbit shift from r²SCAN in VASP, lined up by the atoms' potentials in each slab's middle, and followed to the interface along any field there.", "check_against_measurements": {"summary": "The barriers were compared with published measurements on 249 pairs, whatever face was measured and with a pair's two barriers related by its measured gap, and were 0.45 eV off for electrons and 0.53 for holes (root mean square), with the largest misses on wide gaps. Their differences between two substrates under one metal beat predicting none, though for electrons only narrowly without the gaps of over 5 eV, but those between two metals on one substrate didn't: they were 0.44 eV off against 0.38, though 70% of those measured at 0.2 eV or more had the right sign. The works were compared with those of 62 pairs, mostly from liquid drops on ceramics or glass and then raised by 28% (the median by which the solid metals' calculated surface energies exceed their liquids' measured surface tensions), and were 0.76 J/m² too high on average, most of all on nitrides, SiC and diamond, and their differences were worse than predicting none (1.04 against 0.54 J/m²). The dipole is unchecked. Where two metals' barriers were calculated to differ by 0.65 eV or more, the measured difference was typically a third of that, so a ranking of metals is the calculation's, and may not hold in real contacts. The 25 electron barriers that were calculated at 0.6 eV or less, with 1.5 eV or more for holes, were 0.5 eV too low on average. About a fifth of the library was added after this comparison: most of its magnets, ordered alloys and semimetals, every crystal of over 24 atoms, and those with Pr, Nd or a noble gas. Eleven electron barriers with those metals, seven of them Cr's, were then 0.77 eV off, or 0.43 without Cr on BN, which was 2.2 eV too low. Three more were stopped unfinished.", "properties": {"electron barrier": {"bar": "missed, with an error in a change of substrate of 0.63 eV, against a bar of 0.40 and 1.31 for predicting no change", "least_change_taken_as_resolved": "0.65 eV"}, "hole barrier": {"bar": "missed, with an error in a change of substrate of 0.80 eV, against a bar of 0.40 and 1.71 for predicting no change", "least_change_taken_as_resolved": "0.8 eV"}}, "failed": {"a barrier's change between two metals on one substrate": "an error of 0.44 eV, against a bar of 0.40 and 0.38 for predicting no change", "work of separation": "an error in a change of 1.04 J/m², against a bar of 0.45 and 0.54 for predicting no change"}}, "warnings": ["Nothing tests how far the two crystals would react in time, or whether this interface could be grown. Other faces, endings or oxygen contents can give very different values."], "caution": "Some of these results are doubtful; see the notes after them.", "substrate": {"formula": "ZrO2", "space_group": "Pca2_1", "lattice_lengths_A": [5.272, 5.064, 5.085], "face": "(210)", "cells_in_the_ending": 1, "outer_planes_before_relaxing": "ZrO, ZrO at 0.3 Å, O₃ at 0.7 Å, O₂ at 1.1 Å", "on_the_relaxed_bare_face": "each element's outermost atom lies at a depth of 0.0 Å for O and 0.7 Å for Zr", "hse06_gap_eV": 5.5, "r2scan_rvv10_gap_without_spin_orbit_coupling_eV": 4.39, "spin_orbit_coupling_included": true, "bare_ionisation_energy_eV": 7.57, "bare_electron_affinity_eV": 2.07}, "film": {"formula": "Ag", "space_group": "Fm-3m", "lattice_lengths_A": [4.083, 4.083, 4.083], "face": "(111)", "cells_in_the_ending": 1, "outer_planes_before_relaxing": "Ag, Ag at 2.4 Å", "note": "The lattice lengths are the unstrained crystal's, and the bare levels the strained film's.", "bare_work_function_eV": 4.49}, "fit": "8 cells of Ag(111) on 1 of ZrO₂(210), with [1-21] along [001], in 58.1 Å² and 136 atoms; the film is strained by +1.7% and −1.1% in the plane and +0.0% along its normal", "values": {"electron_barrier_eV": 1.96, "hole_barrier_eV": 3.54, "work_of_separation_J_per_m2": 0.84, "shortest_distance_across_A": 2.38, "interface_dipole_eV": 0.47}, "standard_errors": {}, "definitions": {"electron_barrier_eV": "The substrate's conduction edge less the Fermi level.", "hole_barrier_eV": "The Fermi level less the substrate's valence edge.", "work_of_separation_J_per_m2": "The energy to part the interface into two relaxed slabs, with the film still strained.", "shortest_distance_across_A": "The shortest distance between an atom of the substrate and one of the film.", "interface_dipole_eV": "How far joining raises the film's levels against the substrate's, from where a common vacuum level puts them."}, "search": ["the learned potential PET-MAD, with D3's dispersion, relaxed 32 placings, and has a work of separation of 1.00 J/m² for this one", "ZrO₂ ends, before relaxing and in one cell of its face, in ZrO, ZrO at 0.3 Å, O₃ at 0.7 Å, O₂ at 1.1 Å"], "other_endings": [], "bonding": "shortest distance across 2.38 Å (Ag–O, the film's atom first); contacts within 1.17 times their covalent radii and 0.7 Å of both atoms' shortest: Ag–O 3.4 per nm² at 2.38–2.40 Å, Ag–Zr 8.6 per nm² at 2.98–3.57 Å", "structure": {"cell_A": [[5.085, 0.0, 0.0], [0.0, 11.418, 0.0], [0.0, 0.0, 43.2]], "symbols": "O Zr Zr O O O O O O Zr Zr O O Zr Zr O O O O O O Zr Zr O O Zr Zr O O O O O O Zr Zr O O Zr Zr O O O O O O Zr Zr O O Zr Zr O O O O O O Zr Zr O O Zr Zr O O O O O O Zr Zr O O Zr Zr O O O O O O Zr Zr O O Zr Zr O O O O O O Zr Zr O Ag Ag Ag Ag Ag Ag Ag Ag Ag Ag Ag Ag Ag Ag Ag Ag Ag Ag Ag Ag Ag Ag Ag Ag Ag Ag Ag Ag Ag Ag Ag Ag Ag Ag Ag Ag Ag Ag Ag Ag", "substrate_atoms": 96, "positions_from_the_learned_potential_A": [[0.91, 6.38, 6.83], [2.08, 5.04, 7.64], [0.16, 10.7, 7.48], [1.18, 0.81, 6.81], [1.36, 9.08, 7.62], [3.96, 8.96, 7.79], [0.93, 3.41, 7.8], [3.45, 3.36, 7.89], [3.49, 0.03, 8.2], [2.28, 1.73, 8.24], [0.13, 7.46, 8.35], [3.49, 6.18, 8.54], [0.96, 10.99, 9.3], [2.65, 9.58, 9.22], [4.88, 3.67, 9.49], [0.99, 5.55, 9.35], [1.15, 2.08, 9.93], [3.71, 1.99, 10.15], [1.34, 8.08, 10.05], [3.89, 8.02, 10.25], [3.23, 4.45, 10.56], [2.62, 6.39, 10.59], [5.04, 0.49, 10.89], [3.32, 10.7, 10.86], [0.66, 3.89, 11.58], [2.47, 2.77, 11.66], [0.02, 8.29, 11.93], [0.74, 10.19, 11.93], [1.27, 6.56, 12.24], [3.81, 6.48, 12.4], [1.27, 1.2, 12.42], [3.81, 1.11, 12.58], [3.25, 8.91, 12.86], [2.55, 10.82, 12.89], [0.01, 4.96, 13.18], [3.25, 3.83, 13.2], [0.71, 8.34, 13.96], [2.55, 7.21, 13.98], [0.01, 1.35, 14.27], [0.71, 3.26, 14.29], [1.27, 11.06, 14.58], [3.81, 10.97, 14.74], [1.27, 5.69, 14.76], [3.81, 5.61, 14.92], [3.25, 1.98, 15.2], [2.55, 3.9, 15.23], [0.01, 9.46, 15.52], [3.25, 8.33, 15.53], [0.71, 1.41, 16.3], [2.55, 0.28, 16.32], [0.01, 5.84, 16.61], [0.71, 7.75, 16.63], [1.27, 4.13, 16.92], [3.81, 4.04, 17.08], [1.27, 10.18, 17.1], [3.81, 10.1, 17.26], [3.25, 6.47, 17.54], [2.55, 8.39, 17.57], [0.01, 2.53, 17.86], [3.25, 1.4, 17.87], [0.71, 5.9, 18.64], [2.55, 4.77, 18.66], [0.01, 10.33, 18.94], [0.71, 0.83, 18.97], [1.27, 8.62, 19.25], [3.81, 8.54, 19.42], [1.27, 3.26, 19.43], [3.81, 3.17, 19.64], [3.29, 10.97, 19.93], [2.56, 1.44, 19.89], [5.04, 6.98, 20.16], [3.22, 5.84, 20.26], [0.79, 10.45, 20.99], [2.51, 9.25, 20.95], [0.06, 3.36, 21.25], [0.71, 5.28, 21.29], [1.34, 1.73, 21.59], [3.87, 1.63, 21.79], [1.19, 7.75, 21.7], [3.72, 7.66, 21.9], [3.52, 4.16, 22.51], [2.4, 6.03, 22.31], [0.07, 0.13, 22.59], [3.48, 10.18, 22.57], [0.91, 3.52, 23.33], [2.64, 2.27, 23.42], [4.89, 7.97, 23.54], [0.93, 9.7, 23.66], [0.97, 6.35, 23.92], [3.54, 6.31, 24.03], [1.4, 0.77, 23.99], [3.89, 0.68, 24.25], [3.7, 8.85, 24.99], [2.64, 10.49, 24.43], [4.7, 4.71, 24.3], [3.37, 3.33, 25.01], [0.55, 6.93, 36.39], [3.97, 6.93, 34.04], [4.84, 8.35, 31.7], [0.63, 6.94, 29.33], [4.05, 6.9, 26.95], [0.55, 9.78, 36.39], [3.97, 9.78, 34.04], [4.84, 11.21, 31.7], [0.65, 9.78, 29.39], [4.11, 9.78, 27.1], [3.09, 8.36, 36.39], [1.42, 8.35, 34.04], [2.3, 9.78, 31.7], [3.18, 8.34, 29.37], [1.53, 8.38, 27.01], [0.55, 1.22, 36.39], [3.97, 1.22, 34.04], [4.84, 2.65, 31.7], [0.61, 1.26, 29.33], [4.08, 1.19, 26.86], [3.09, 11.21, 36.39], [1.42, 11.21, 34.04], [2.3, 1.22, 31.7], [3.22, 11.23, 29.36], [1.53, 11.23, 27.11], [0.55, 4.07, 36.39], [3.97, 4.07, 34.04], [4.84, 5.5, 31.7], [0.66, 4.08, 29.37], [4.1, 4.07, 27.13], [3.09, 2.65, 36.39], [1.42, 2.64, 34.04], [2.3, 4.07, 31.7], [3.16, 2.63, 29.34], [1.51, 2.67, 26.95], [3.09, 5.5, 36.39], [1.42, 5.5, 34.04], [2.3, 6.93, 31.7], [3.17, 5.51, 29.35], [1.48, 5.53, 26.97]], "relaxed_positions_A": [[0.91, 6.38, 6.83], [2.08, 5.04, 7.64], [0.16, 10.7, 7.48], [1.18, 0.81, 6.81], [1.36, 9.08, 7.62], [3.96, 8.96, 7.79], [0.93, 3.41, 7.8], [3.45, 3.36, 7.89], [3.49, 0.03, 8.2], [2.28, 1.73, 8.24], [0.13, 7.46, 8.35], [3.49, 6.18, 8.54], [0.96, 10.99, 9.3], [2.65, 9.58, 9.22], [4.88, 3.67, 9.49], [0.99, 5.55, 9.35], [1.15, 2.08, 9.93], [3.71, 1.99, 10.15], [1.34, 8.08, 10.05], [3.89, 8.02, 10.25], [3.23, 4.45, 10.56], [2.62, 6.39, 10.59], [5.04, 0.49, 10.89], [3.32, 10.7, 10.86], [0.66, 3.89, 11.58], [2.47, 2.77, 11.66], [0.02, 8.29, 11.93], [0.74, 10.19, 11.93], [1.27, 6.56, 12.24], [3.81, 6.48, 12.4], [1.27, 1.2, 12.42], [3.81, 1.11, 12.58], [3.25, 8.91, 12.86], [2.55, 10.82, 12.89], [0.01, 4.96, 13.18], [3.25, 3.83, 13.2], [0.71, 8.34, 13.96], [2.55, 7.21, 13.98], [0.01, 1.35, 14.27], [0.71, 3.26, 14.29], [1.27, 11.06, 14.58], [3.81, 10.97, 14.74], [1.27, 5.69, 14.76], [3.81, 5.61, 14.92], [3.25, 1.98, 15.2], [2.55, 3.9, 15.23], [0.01, 9.46, 15.52], [3.25, 8.33, 15.53], [0.71, 1.41, 16.3], [2.55, 0.28, 16.32], [0.01, 5.84, 16.61], [0.71, 7.75, 16.63], [1.27, 4.13, 16.92], [3.81, 4.04, 17.08], [1.27, 10.18, 17.1], [3.81, 10.1, 17.26], [3.25, 6.47, 17.54], [2.55, 8.39, 17.57], [0.01, 2.53, 17.86], [3.25, 1.4, 17.87], [0.71, 5.9, 18.64], [2.55, 4.77, 18.66], [0.01, 10.33, 18.94], [0.71, 0.83, 18.97], [1.27, 8.62, 19.25], [3.81, 8.54, 19.42], [1.27, 3.26, 19.43], [3.81, 3.16, 19.63], [3.28, 10.97, 19.91], [2.56, 1.45, 19.91], [5.04, 6.98, 20.18], [3.22, 5.83, 20.25], [0.78, 10.45, 20.98], [2.51, 9.26, 20.97], [0.05, 3.36, 21.27], [0.7, 5.28, 21.28], [1.33, 1.73, 21.59], [3.86, 1.63, 21.78], [1.2, 7.75, 21.7], [3.72, 7.64, 21.9], [3.52, 4.16, 22.5], [2.39, 6.02, 22.33], [0.07, 0.13, 22.6], [3.48, 10.18, 22.57], [0.9, 3.54, 23.32], [2.64, 2.28, 23.43], [4.88, 7.98, 23.56], [0.94, 9.71, 23.64], [0.97, 6.35, 23.91], [3.54, 6.3, 24.04], [1.39, 0.77, 24.01], [3.88, 0.68, 24.24], [3.71, 8.86, 24.97], [2.63, 10.5, 24.46], [4.7, 4.72, 24.33], [3.36, 3.33, 25.0], [0.56, 6.9, 36.45], [3.97, 6.9, 34.09], [4.85, 8.33, 31.75], [0.63, 6.91, 29.39], [4.05, 6.86, 27.02], [0.56, 9.76, 36.45], [3.97, 9.76, 34.09], [4.85, 11.19, 31.75], [0.66, 9.75, 29.45], [4.12, 9.75, 27.14], [3.1, 8.33, 36.45], [1.43, 8.33, 34.09], [2.31, 9.76, 31.75], [3.19, 8.31, 29.42], [1.53, 8.34, 27.08], [0.56, 1.2, 36.45], [3.97, 1.19, 34.09], [4.85, 2.62, 31.75], [0.62, 1.23, 29.39], [4.07, 1.15, 26.94], [3.1, 11.19, 36.45], [1.43, 11.19, 34.09], [2.31, 1.2, 31.75], [3.22, 11.19, 29.42], [1.54, 11.2, 27.17], [0.56, 4.05, 36.45], [3.97, 4.05, 34.09], [4.85, 5.48, 31.75], [0.66, 4.05, 29.42], [4.1, 4.04, 27.17], [3.1, 2.62, 36.45], [1.43, 2.62, 34.09], [2.31, 4.05, 31.75], [3.17, 2.6, 29.4], [1.51, 2.64, 27.03], [3.1, 5.48, 36.45], [1.43, 5.48, 34.09], [2.31, 6.9, 31.75], [3.17, 5.48, 29.4], [1.48, 5.49, 27.02]], "largest_force_eV_per_A": 0.078}, "notes_on_the_results": {"known_limit": "Against measurements of liquid metals on crystals with a gap, this method's works of separation did worse than predicting no change. They are those of ideal, clean faces, and can be many times the measured ones, above all on diamond, SiC and nitrides. "}, "run_times": ["structure search with the learned potential PET-MAD and D3 (136 atoms): 280 s on 16 vCPUs (AMD EPYC).", "r²SCAN+rVV10 potentials and edges of a bulk crystal in our DFT code (12 atoms): 8 s on 16 vCPUs (Intel Xeon).", "HSE06 band edges of a bulk crystal in our DFT code (12 atoms): 8 s on 16 vCPUs (AMD EPYC).", "r²SCAN+rVV10 relaxation of a slab in our DFT code, 3 runs (40 to 136 atoms): 29 to 598 s each on 16 vCPUs (AMD EPYC, Intel Xeon).", "r²SCAN+rVV10 single point of a slab in our DFT code, 3 runs (40 to 136 atoms): 23 to 315 s each on 16 vCPUs (AMD EPYC)."]}